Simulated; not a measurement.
{"series": "Adsorption of SiMe3Cl on monoclinic ZrO₂(-111), beyond DFT", "what_changes": "how the surface is ended", "about": "These values are gathered from the members' own records, and the series may have further members that aren't given here. A pair of members is compared in the methods that have both. The methods disagree on it if two put it in opposite orders, each by more than any stated margin, and it's otherwise too close to tell if one is within that margin. Signs are counted likewise. A percentage is null where the mean size is within the margin. Agreement between methods doesn't show that they're right.", "quantities": [{"quantity": "adsorption energy, in eV", "methods_and_checks": ["Plane-wave PAW DFT, with one adsorbate in a periodic slab's cell. A learned potential proposed the poses, r²SCAN+rVV10 relaxed the best, and the other functionals took its lowest structure, which they relaxed again on metals and left as it was elsewhere, so another form may be lower in them. Each value is for the lowest structure found in which the adsorbate stays whole, counted from the clean slab and the free adsorbate, and is negative for binding. A member that reacted in every start, or in effect in its lowest structure, is missing. Reactions weren't searched for and no barrier was calculated, so a member with no remark on a lower product may be only metastable too. Members can also differ in their cell, as each one's coverage shows, and unlike surfaces in their slab's thickness and in how fully they're ended. The methods beyond DFT are single points on r²SCAN+rVV10's structures. The RPA takes the whole slab and PBEsol's orbitals, and rSE adds renormalised single excitations. A CCSD(T)-corrected value is RPA+rSE's on the slab, or failing that r²SCAN+rVV10's, plus CCSD(T)'s difference from it on a capped cluster."], "members": [{"member": "bare monoclinic ZrO₂(-111)", "note": "0.8 per nm²; Cl bonded to the surface's Zr at 2.99 Å; the search also met a lower product of a reaction, at -2.46 eV in r²SCAN+rVV10; in r²SCAN+rVV10 its class is unchecked against measurements; in RPA+rSE its class is unchecked against measurements", "RPA+rSE": -0.85, "RPA": -0.65, "r²SCAN+rVV10": -0.84, "rev-vdW-DF2": -0.69, "RPBE-D3": -0.64, "HSE06-D3": -1.0, "ωB97M-V": -0.91}, {"member": "hydroxylated monoclinic ZrO₂(-111), with 4.5 bridging OH per nm²", "note": "0.8 per nm²; Cl bonded to the surface's Zr at 3.04 Å; the search also met a lower product of a reaction, at -1.93 eV in r²SCAN+rVV10; in r²SCAN+rVV10 its class is unchecked against measurements; in RPA+rSE its class is unchecked against measurements", "RPA+rSE": -0.68, "RPA": -0.51, "r²SCAN+rVV10": -0.68, "rev-vdW-DF2": -0.56, "RPBE-D3": -0.59, "HSE06-D3": -0.83, "ωB97M-V": -0.74}], "agreement": {"margin": 0.05, "all methods": {"on_each_member's_sign": {"agree": 2, "disagree": 0}, "on_each_pair's_order": {"agree": 0, "disagree": 0, "too_close_to_tell": 1}}, "RPA against RPA+rSE": {"on_each_member's_sign": {"agree": 2, "disagree": 0}, "on_each_pair's_order": {"agree": 1, "disagree": 0}, "mean_difference": 0.185, "mean_absolute_difference_as_percent_of_the_mean_size": 24.2, "mean_absolute_difference_in_changes_between_members_as_percent_of_their_mean_size": 17.6}, "r²SCAN+rVV10 against RPA+rSE": {"on_each_member's_sign": {"agree": 2, "disagree": 0}, "on_each_pair's_order": {"agree": 1, "disagree": 0}, "mean_difference": 0.005, "mean_absolute_difference_as_percent_of_the_mean_size": 0.7, "mean_absolute_difference_in_changes_between_members_as_percent_of_their_mean_size": 5.9}, "rev-vdW-DF2 against RPA+rSE": {"on_each_member's_sign": {"agree": 2, "disagree": 0}, "on_each_pair's_order": {"agree": 1, "disagree": 0}, "mean_difference": 0.14, "mean_absolute_difference_as_percent_of_the_mean_size": 18.3, "mean_absolute_difference_in_changes_between_members_as_percent_of_their_mean_size": 23.5}, "RPBE-D3 against RPA+rSE": {"on_each_member's_sign": {"agree": 2, "disagree": 0}, "on_each_pair's_order": {"agree": 0, "disagree": 0, "too_close_to_tell": 1}, "mean_difference": 0.15, "mean_absolute_difference_as_percent_of_the_mean_size": 19.6, "mean_absolute_difference_in_changes_between_members_as_percent_of_their_mean_size": 70.6}, "HSE06-D3 against RPA+rSE": {"on_each_member's_sign": {"agree": 2, "disagree": 0}, "on_each_pair's_order": {"agree": 1, "disagree": 0}, "mean_difference": -0.15, "mean_absolute_difference_as_percent_of_the_mean_size": 19.6, "mean_absolute_difference_in_changes_between_members_as_percent_of_their_mean_size": 0.0}, "ωB97M-V against RPA+rSE": {"on_each_member's_sign": {"agree": 2, "disagree": 0}, "on_each_pair's_order": {"agree": 1, "disagree": 0}, "mean_difference": -0.06, "mean_absolute_difference_as_percent_of_the_mean_size": 7.8, "mean_absolute_difference_in_changes_between_members_as_percent_of_their_mean_size": 0.0}}}]}